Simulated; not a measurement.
{"property": "nucleation of a metal on a surface: a small cluster, flat against heaped", "metal": "Ni", "atoms": 4, "substrate": "monolayer WS₂", "series": ["Ni clusters on monolayer WS₂, by the number of atoms", "Clusters of 4 atoms on monolayer WS₂, by the metal", "Clusters of 4 Ni atoms, by the substrate"], "slab": "It's one free-standing layer. Its cell has 48 atoms.", "method": "Plane-wave PAW DFT, with a dipole correction, a 2×2 k-mesh and 0.03 eV of Gaussian smearing, from which the energies are extrapolated to none. r²SCAN+rVV10 (cutoff 510 eV) chose the structures. PBEsol (420 eV) and rev-vdW-DF2 (420 eV) relaxed those again wherever they give a value, with no wider search. Each of these has its own lattice constant. HSE06+D3(BJ) (420 eV) gives single points on r²SCAN+rVV10's structures. In the DFT code each final energy had a search for lower electronic states with collinear spins, which doesn't try every magnetic order. There is no spin–orbit, zero-point or thermal term, and no vibrations were calculated. The free atom is in each method's lowest state, which needn't be the real atom's.", "search": "The learned potentials PET-MAD-S v1.6.0 and PET-OMat-S v1.0.0 (with D3) and a third one relaxed 450 random, grown and altered starts, and any that split or came within 4.3 Å of its periodic image was dropped. r²SCAN+rVV10 at 450 eV on a 1×1 k-mesh shifted off Γ began to relax 18 of their low structures, and went on with 8, of which 3 had the full settings. A potential also chose some of the relaxations' steps, but every structure here ends on DFT's own forces (at most 0.06 eV/Å, or 0.08 in the other relaxed methods).", "definitions": "A cluster is heaped if an atom sits on top of others, or stands over 1.2 Å above one and clearly further from the slab, so an upright one counts. Any other is called flat, and can be tilted, puckered or even three-dimensional. Either may be a saddle. One under which a bond of the slab has parted counts apart, as reacted. Reactions, alloying and defects weren't searched for. But for their difference, the energies are of the lower of flat and heaped, and a positive binding is a gain.", "known_errors": "This method missed our own marks against measurements. In r²SCAN+rVV10, dimers' binding on metals had a median error of 47% (0.09 eV; always guessing the measured median gives 34%), too strong in 6 of 14, with the right sign in 10 of 11 changes over 0.1 eV. Lone atoms' binding, nearly all on metals, had a median error of 26% (0.53 eV; always guessing the measured median gives 15%), too strong in 21 of 26, with the right sign in 48 of 62 changes over 0.1 eV. Whether the flat cluster of six is the lower gave the observed wetting in 50 of 59 pairs, and wrongly said 'wets' in 9 and 'does not wet' in 0, while guessing that metals alone are wetted gets 50. No nitride, silica or passivated face was among these. A search of twice the effort from another seed, on 25 random pairs of this sort, ended over 0.1 eV lower for 8 of 129 structures and as much higher for 1 (by at most 1.2 eV, or 11% of that one's binding against free atoms). It found 6 forms that the first hadn't, and missed 3. With a denser mesh (and a metal one layer thicker) or a wider sheet, the binding per atom of 12 clusters of four against free atoms moved by at most 0.09 eV (2%). Heaped less flat moved by at most 0.11 eV (10% of its mean size), but for one case whose new search missed the lowest heap, by 2.0 eV.", "doubts": ["Some of these results are doubtful; see the notes after them."], "energies_eV": {"heaped less flat, for the whole cluster (positive if flat is lower)": {"r²SCAN+rVV10": 0.29, "PBEsol": 0.52, "rev-vdW-DF2": 0.24, "HSE06+D3(BJ)": -0.13}, "binding per atom, against lone adatoms": {"r²SCAN+rVV10": 0.13, "PBEsol": 0.13, "rev-vdW-DF2": 0.12, "HSE06+D3(BJ)": 0.12}, "binding of the last atom, against a lone adatom": {"r²SCAN+rVV10": 0.18, "PBEsol": 0.18, "rev-vdW-DF2": 0.17}, "energy per atom over the bulk metal": {"r²SCAN+rVV10": 1.73, "PBEsol": 1.52, "rev-vdW-DF2": 1.59}, "binding per atom, against free atoms": {"r²SCAN+rVV10": 3.12, "PBEsol": 3.94, "rev-vdW-DF2": 3.29, "HSE06+D3(BJ)": 2.32}, "binding against two clusters, of 2 and 2 atoms": {"r²SCAN+rVV10": 0.33, "PBEsol": 0.34, "rev-vdW-DF2": 0.31, "HSE06+D3(BJ)": 0.42}}, "agreement_on_the_sign": {"heaped less flat, for the whole cluster (positive if flat is lower)": "the methods disagree", "binding per atom, against lone adatoms": "all 4 methods agree"}, "structures_in_r²SCAN+rVV10": {"surface_cell_ang": [[12.68, 0.0], [6.34, 10.98]], "flat": {"shape": "planar", "raised_atoms": 0, "distances_between_neighbours_ang": [2.98, 3.03, 3.03, 3.08, 3.08], "each_atom's_nearest_in_the_slab_ang": ["S 2.06, S 2.10, S 2.18", "S 2.05, S 2.13, S 2.13", "S 2.06, S 2.10, S 2.18", "S 2.08, S 2.08, S 2.17"], "heights_over_the_clean_slab's_highest_atom_but_H_ang": [1.02, 0.99, 1.02, 1.0], "largest_move_of_a_slab_atom_but_H_ang": 0.09, "bader_charge_e": 1.28, "atoms'_Hirshfeld_moments_muB": [0.0, 0.0, 0.0, 0.0], "moment_of_the_cell_muB": 0.0, "highest_filled_and_lowest_empty_level_on_the_mesh_from_the_vacuum_eV": [-4.99, -3.58], "binding_within_the_cluster_lifted_off_and_frozen_eV": 3.86, "binding_of_that_frozen_cluster_to_the_slab_eV": 8.61, "distance_to_its_periodic_image_ang": 8.5, "atoms_from_its_middle_ang": ["Ni -0.73 1.30 0.01", "Ni -2.32 -1.34 -0.02", "Ni 0.76 -1.28 0.01", "Ni 2.29 1.32 -0.01"], "nearest_slab_atoms_ang": ["S -0.79 -0.46 -1.06", "S 0.78 2.37 -0.98", "S 2.44 -0.51 -0.98", "S -2.38 -3.25 -0.97", "S -4.00 -0.44 -0.97", "S 3.99 2.30 -0.95", "S -2.40 2.30 -0.96", "S 0.80 -3.23 -0.96", "W 2.39 1.38 -2.60", "W -2.40 -1.39 -2.62", "W -0.80 1.40 -2.62", "W 0.81 -1.40 -2.62"]}, "heaped": {"shape": "three-dimensional", "raised_atoms": 1, "distances_between_neighbours_ang": [2.34, 2.34, 2.34, 2.94, 2.94, 2.94], "each_atom's_nearest_in_the_slab_ang": ["S 2.11, S 2.11, S 2.22", "S 3.29", "S 2.11, S 2.11, S 2.22", "S 2.11, S 2.11, S 2.22"], "heights_over_the_clean_slab's_highest_atom_but_H_ang": [1.07, 2.68, 1.07, 1.07], "largest_move_of_a_slab_atom_but_H_ang": 0.09, "bader_charge_e": 0.88, "atoms'_Hirshfeld_moments_muB": [-0.1, 0.8, -0.1, -0.1], "moment_of_the_cell_muB": 0.0, "highest_filled_and_lowest_empty_level_on_the_mesh_from_the_vacuum_eV": [-4.39, -4.08], "binding_within_the_cluster_lifted_off_and_frozen_eV": 6.22, "binding_of_that_frozen_cluster_to_the_slab_eV": 5.96, "distance_to_its_periodic_image_ang": 9.7, "atoms_from_its_middle_ang": ["Ni -1.47 0.85 -0.40", "Ni 0.00 0.00 1.21", "Ni 1.47 0.85 -0.40", "Ni 0.00 -1.70 -0.40"], "nearest_slab_atoms_ang": ["S -1.66 -0.96 -1.47", "S 1.66 -0.96 -1.47", "S 0.00 1.92 -1.47", "S 0.00 -3.68 -1.39", "S -3.19 1.84 -1.40", "S 3.19 1.84 -1.39", "W 0.00 -1.84 -3.05", "W -1.60 0.92 -3.05", "W 1.60 0.92 -3.05"]}}, "states_in_HSE06+D3(BJ)": {"flat": {"moment_of_the_cell_muB": 0.0, "highest_filled_and_lowest_empty_level_on_the_mesh_from_the_vacuum_eV": [-5.3, -3.27]}, "heaped": {"moment_of_the_cell_muB": 2.0, "highest_filled_and_lowest_empty_level_on_the_mesh_from_the_vacuum_eV": [-4.57, -3.52]}, "clean slab": {"band_edges_from_the_vacuum_on_a_3x3_mesh_through_Gamma_eV": [-6.12, -3.79]}, "D3's_part_of_heaped_less_flat_which_can_jump_with_coordination_eV": 0.16}, "lone_adatom": {"binding_against_the_free_atom_eV": {"r²SCAN+rVV10": 2.99, "PBEsol": 3.8, "rev-vdW-DF2": 3.17, "HSE06+D3(BJ)": 2.2}, "in_r²SCAN+rVV10": {"each_atom's_nearest_in_the_slab_ang": ["S 2.10, S 2.10, S 2.10"], "heights_over_the_clean_slab's_highest_atom_but_H_ang": [0.95], "largest_move_of_a_slab_atom_but_H_ang": 0.08, "bader_charge_e": 0.38, "atoms'_Hirshfeld_moments_muB": [0.0], "moment_of_the_cell_muB": 0.0, "highest_filled_and_lowest_empty_level_on_the_mesh_from_the_vacuum_eV": [-5.48, -3.55]}}, "free_atom's_unpaired_electrons": {"r²SCAN+rVV10": 2.0, "PBEsol": 2.0, "rev-vdW-DF2": 2.0, "HSE06+D3(BJ)": 2.0}, "bulk_metal_cohesive_energy_eV": {"r²SCAN+rVV10": 4.85, "PBEsol": 5.46, "rev-vdW-DF2": 4.88}, "clean_slab_in_r²SCAN+rVV10": {"band_edges_from_the_vacuum_on_a_3x3_mesh_through_Gamma_eV": [-5.95, -3.98]}, "other_runs": "Those of the lone adatom, the clean slab and the other references are in this pair's record of two atoms, and each smaller cluster's in its own.", "notes_on_the_results": {"doubts": ["The program questioned the state or energy of the lone adatom in HSE06+D3(BJ) (dispersion_reference_change) and the free atom in rev-vdW-DF2 (unfinished_search)."]}, "run_times": ["relaxations with a learned potential, and not DFT, 5 runs (52 atoms): 1 to 11 s each on one shared H100.", "search for a cluster's structures on the learned potential PET-MAD-S v1.6.0 (52 atoms): 218 s on 8 vCPUs (Intel Xeon).", "search for a cluster's structures on the learned potential PET-OMat-S v1.0.0 (52 atoms): 213 s on 8 vCPUs (AMD EPYC).", "r²SCAN+rVV10 points of a first look at a cluster, in the DFT code, 8 runs (52 atoms): 83 to 236 s each on 8 vCPUs (AMD EPYC, AMD EPYC 9755, Intel Xeon).", "r²SCAN+rVV10 points of a first look at a cluster (first steps chosen on PET-MAD-S v1.6.0, corrected to them), in the DFT code, 4 runs (52 atoms): 113 to 189 s each on 8 vCPUs (AMD EPYC, Intel Xeon).", "r²SCAN+rVV10 points of a first look at a cluster (first steps chosen on PET-OMat-S v1.0.0, corrected to them), in the DFT code, 6 runs (52 atoms): 107 to 408 s each on 8 vCPUs (AMD EPYC, AMD EPYC 9755, Intel Xeon).", "r²SCAN+rVV10 points that relax a cluster (first steps chosen on PET-OMat-S v1.0.0, corrected to them), in the DFT code, 3 runs (52 atoms): 44 to 439 s each on 8 vCPUs (AMD EPYC, Intel Xeon).", "r²SCAN+rVV10 points that relax a cluster, in the DFT code, 2 runs (52 atoms): 133 to 478 s each on 8 vCPUs (AMD EPYC, Intel Xeon).", "r²SCAN+rVV10 points that relax a cluster (first steps chosen on PET-MAD-S v1.6.0, corrected to them), in the DFT code, 2 runs (52 atoms): 55 to 83 s each on 8 vCPUs (AMD EPYC, Intel Xeon).", "r²SCAN+rVV10 points that relax a cluster, with the search for lower states (first steps chosen on PET-OMat-S v1.0.0, corrected to them), in the DFT code (52 atoms): 527 s on 16 vCPUs (AMD EPYC 9755).", "r²SCAN+rVV10 points that relax a cluster, with the search for lower states (first steps chosen on PET-MAD-S v1.6.0, corrected to them), in the DFT code, 2 runs (52 atoms): 650 to 909 s each on 16 vCPUs (AMD EPYC 9755, Intel Xeon).", "PBEsol points that relax a cluster, with the search for lower states (first steps chosen on PET-OMat-S v1.0.0, corrected to them), in the DFT code (52 atoms): 44 s on 16 vCPUs (AMD EPYC).", "rev-vdW-DF2 points that relax a cluster, with the search for lower states (first steps chosen on PET-OMat-S v1.0.0, corrected to them), in the DFT code (52 atoms): 183 s on 16 vCPUs (Intel Xeon Platinum 8488C).", "HSE06+D3(BJ) single point of a cluster on its slab, with the search for lower states, in the DFT code, 2 runs (52 atoms): 946 to 5,334 s each on 32 vCPUs (AMD EPYC 9755, Intel Xeon).", "r²SCAN+rVV10 single points of a cluster lifted off its slab, with the search for lower states, in the DFT code, 2 runs (4 atoms): 508 to 1,037 s each on 8 vCPUs (AMD EPYC 9755, Intel Xeon).", "PBEsol points that relax a cluster, with the search for lower states (first steps chosen on PET-MAD-S v1.6.0, corrected to them), in the DFT code (52 atoms): 151 s on 16 vCPUs (AMD EPYC).", "rev-vdW-DF2 points that relax a cluster, with the search for lower states (first steps chosen on PET-MAD-S v1.6.0, corrected to them), in the DFT code (52 atoms): 458 s on 16 vCPUs (Intel Xeon)."]}